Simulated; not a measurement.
{"title": "Diffusion of O through Ta, as an interstitial", "series": ["Light impurities in Ta, between the sites", "O in elemental metals, between the sites"], "method": "Plane-wave PAW DFT in VASP 6.6.1, in a neutral periodic cell of the ideal crystal, of fixed size, with no spin–orbit coupling. The supercells have no spin, though PBEsol tested the guest's main structures for a moment. The learned potentials PET-OMat-S 1.0 and PET-MAD-S 1.6 proposed structures and shaped the optimiser's steps, and give none of the values. r²SCAN relaxed them with quicker settings: a coarse 2×2×2 k-mesh, a smearing of 0.2 eV, a cutoff of 400 eV, and softer PAW datasets, some with fewer semicore shells. Those also gave the guest's force constants, by central differences with the host held still. Its final energies are single points at 500 eV, with the recommended or harder datasets, on a 4×4×4 mesh in the coarse mesh's density (Harris's energy), extrapolated from a smearing of 0.1 eV to none. For those each structure was given any symmetry that it had within 0.1 Å, and stretched to those datasets' lattice, which was relaxed at 800 eV. r²SCAN+rVV10, PBEsol and RPBE gave single points at those structures on the coarse mesh, stretched to each one's own lattice (for r²SCAN+rVV10 only to first order, by the pressure), and take r²SCAN's correction for the mesh and its force constants. Each relaxed its own gases and elements.", "search": "Between them the potentials found 2 forms and tried 31 paths. r²SCAN's runs on those that could matter numbered 2 for single points, 1 for relaxations and 1 for searches for saddles. Each new saddle that converged was followed down to its ends. Twenty random cases were searched again, harder and from another seed but with the same potentials. They gave no path that was over 0.02 eV (1%) lower. The guest may push out a host atom that stays near, but the crystal has no other defect. In a real film, grain boundaries are often much faster than the lattice.", "definitions": "A migration barrier is the highest saddle of the lowest path found on which the guest can travel without end in those directions, over its lowest form. Directions are on the conventional cell's three axes. The diffusivity is a lone interstitial's, from harmonic transition-state theory for each hop found, summed over the crystal's network of them. It counts only the guest's own vibrations, and leaves out the host's, tunnelling, recrossing, expansion, melting and changes of phase. The theory fails where a barrier is under a few kT, and an error of 0.1 eV is 0.75 decades at 400 °C. The activation energy and D₀ are those of the tangent to ln D against 1/kT. The permeability is the interstitials' steady flux times a film's thickness, with 1 bar of each named gas on one side and no guest on the other. It assumes a dilute solution, surfaces in equilibrium with the gases, and that no compound of the guest forms, so under a reactive gas it's only a coefficient, to be scaled down to the guest's real activity. A relaxation volume is the defect's swelling of the crystal at a fixed shape: the rise in the cell's pressure times its volume, over the bulk modulus for an even scaling of the perfect crystal. A free crystal's can differ much where the crystal is anisotropic or its atoms shift under pressure, and a small one even in sign. The strain energy is roughly what the even swelling would release, and hasn't been taken off.", "known_errors": "The main method was set against measurements of B, C, N or O in metals, few of which are the metals of chips: 17 activation energies were off by 11% on average (0.16 eV, at worst 0.59, and 8 too high), and their changes between hosts by 43%, with the right sign in 26 of the 27 large ones; 14 diffusivities were off by 1.3 decades on average (at worst 2.8, and 2 too high). That missed our marks for the diffusivities. Any other quantity here is unchecked. In tests, a still finer mesh moved barriers by up to 0.04 eV (3%) in eight cases, harder datasets at 600 eV by up to 0.01 eV (1%) in six, and a self-consistent density by as much in five. The fine mesh's own correction can be 0.2 eV (about 10%), so the path that the coarse one chose may not be quite the lowest. The cell's size wasn't tested. Relaxation volumes come from the coarse mesh, and were up to 12% off for five interstitials, and probably about 20% for copper's vacancy, though one doubtful test gave 50%. A hop that seemed to lie well under the highest had only one single point, which can miss its top.", "host": {"name": "Ta", "structure": "body-centred cubic", "space_group": "Im-3m (229)", "r²SCAN lattice constants, Å": [3.308, 3.308, 3.308], "r²SCAN bulk modulus, under a uniform stretch with no relaxation, GPa": 202, "supercell": "108 sites, about 14 Å or more from their images"}, "traps": "In r²SCAN, a vacancy binds this guest by 0.88 eV. Such traps lower the effective diffusivity, but not the steady permeation by interstitials.", "values": {"migration barrier in all three dimensions, eV": {"static": {"r²SCAN": 1.05, "r²SCAN+rVV10": 1.08, "PBEsol": 1.0, "RPBE": 0.88}, "with zero-point energies": {"r²SCAN": 1.03, "r²SCAN+rVV10": 1.06, "PBEsol": 0.98, "RPBE": 0.86}}, "agreement": "r²SCAN, r²SCAN+rVV10, PBEsol and RPBE put the lowest static barrier from 0.88 to 1.08 eV, a spread of 19% of r²SCAN's value.", "diffusivity": {"log₁₀ D, with D in m²/s": {"100 °C": {"r²SCAN": -21.0, "r²SCAN+rVV10": -21.4, "PBEsol": -20.3, "RPBE": -18.6}, "400 °C": {"r²SCAN": -14.7, "r²SCAN+rVV10": -14.9, "PBEsol": -14.3, "RPBE": -13.4}, "800 °C": {"r²SCAN": -11.7, "r²SCAN+rVV10": -11.9, "PBEsol": -11.5, "RPBE": -10.9}}, "activation energy at 400 °C, eV": {"r²SCAN": 1.05, "r²SCAN+rVV10": 1.08, "PBEsol": 1.0, "RPBE": 0.87}, "log₁₀ D₀ at 400 °C, with D₀ in m²/s": {"r²SCAN": -6.8, "r²SCAN+rVV10": -6.8, "PBEsol": -6.8, "RPBE": -6.8}}, "log₁₀ of the permeability, in atoms m⁻¹ s⁻¹": {"under O₂": {"100 °C": {"r²SCAN": 59.6, "r²SCAN+rVV10": 60.9, "PBEsol": 55.4, "RPBE": 49.9}, "400 °C": {"r²SCAN": 41.0, "r²SCAN+rVV10": 41.7, "PBEsol": 38.6, "RPBE": 35.6}, "800 °C": {"r²SCAN": 32.4, "r²SCAN+rVV10": 32.8, "PBEsol": 30.9, "RPBE": 29.0}}, "under H₂O and H₂": {"100 °C": {"r²SCAN": 31.3, "r²SCAN+rVV10": 32.6, "PBEsol": 25.0, "RPBE": 23.1}, "400 °C": {"r²SCAN": 26.4, "r²SCAN+rVV10": 27.1, "PBEsol": 23.0, "RPBE": 21.9}, "800 °C": {"r²SCAN": 24.3, "r²SCAN+rVV10": 24.8, "PBEsol": 22.1, "RPBE": 21.5}}}}, "the lowest form, in r²SCAN": {"form": "The guest lies 1.65 Å from the nearest site, which is one of Ta.", "guest's nearest atoms' distances, Å": {"Ta": [2.03, 2.03, 2.28, 2.28, 2.28, 2.28]}, "guest's Bader charge, e": -1.4, "guest's Bader volume, Å³": 8.7, "quanta of the guest's vibrations, meV": [41, 41, 84], "relaxation volume, Å³": 6.7, "strain energy of the fixed cell, eV": 0.01, "atoms around the guest (x y z from it, Å)": "Ta -2.03 0.00 0.00; Ta 2.03 0.00 0.00; Ta 0.00 -1.61 -1.61; Ta 0.00 1.61 -1.61; Ta 0.00 -1.61 1.61; Ta 0.00 1.61 1.61; Ta 1.68 0.00 -3.30; Ta 1.68 -3.30 0.00"}, "the highest saddle for travel in all three dimensions, in r²SCAN": {"on a hop in which": "the guest moves 1.65 Å", "form": "The guest lies 1.85 Å from the nearest site, which is one of Ta.", "guest's nearest atoms' distances, Å": {"Ta": [2.03, 2.03, 2.03, 2.03]}, "guest's Bader charge, e": -1.34, "guest's Bader volume, Å³": 9.0, "quanta of the guest's vibrations across the path, meV": [64, 64], "relaxation volume, Å³": 9.6, "strain energy of the fixed cell, eV": 0.03, "atoms around the guest (x y z from it, Å)": "Ta 0.00 -1.83 -0.88; Ta -1.83 0.00 0.88; Ta 0.00 1.83 -0.88; Ta 1.83 0.00 0.88; Ta 1.72 0.00 -2.54; Ta 0.00 -1.72 2.54; Ta 0.00 1.72 2.54; Ta -1.72 0.00 -2.54"}, "path": {"about": "These hops can be repeated without end, with any steps between forms that differ by under 0.35 Å, which are taken to have no barrier and aren't listed. Energies here are r²SCAN's with the quicker settings, which can be 0.1 eV or more off, over form A, which is the lowest. A form with no energy wasn't fully relaxed in DFT, and its shape may be a learned potential's.", "forms": {"A": {"energy, eV": 0.0, "form": "The guest lies 1.65 Å from the nearest site, which is one of Ta.", "guest's nearest atoms' distances, Å": {"Ta": [2.03, 2.03, 2.28, 2.28, 2.28, 2.28]}}}, "hops": [{"from": "A", "to": "A", "in which": "the guest moves 1.65 Å", "top, eV": 1.05}]}, "run_times": ["a perfect crystal, relaxed in r²SCAN in VASP, 3 runs (1 atoms): 37 to 83 s each on 32 vCPUs (AMD EPYC, Intel Xeon).", "a perfect crystal, relaxed in PBEsol in VASP, 2 runs (1 atoms): 37 to 65 s each on 32 vCPUs (AMD EPYC, Intel Xeon).", "a perfect crystal, relaxed in RPBE in VASP, 2 runs (1 atoms): 53 to 56 s each on 32 vCPUs (AMD EPYC).", "a perfect crystal, relaxed in r²SCAN+rVV10 in VASP, 2 runs (1 atoms): 51 to 73 s each on 32 vCPUs (AMD EPYC).", "a reference gas, relaxed in r²SCAN in VASP, with its vibrations, 3 runs (2 to 3 atoms): 197 to 478 s each on 16 vCPUs (AMD EPYC).", "a reference gas, relaxed in PBEsol in VASP, with its vibrations, 3 runs (2 to 3 atoms): 195 to 297 s each on 16 vCPUs (AMD EPYC, Intel Xeon).", "a reference gas, relaxed in RPBE in VASP, with its vibrations, 3 runs (2 to 3 atoms): 90 to 297 s each on 16 vCPUs (AMD EPYC, Intel Xeon).", "a reference gas, relaxed in r²SCAN+rVV10 in VASP, with its vibrations, 3 runs (2 to 3 atoms): 550 to 1,077 s each on 16 vCPUs (AMD EPYC).", "single points in r²SCAN and r²SCAN+rVV10 in VASP, with Bader charges by critic2, and r²SCAN's levels on the fine mesh, 3 runs (108 to 109 atoms): 4,610 to 6,242 s each on 32 vCPUs (AMD EPYC).", "a PBEsol single point in VASP, on the coarse mesh, 3 runs (108 to 109 atoms): 1,022 to 1,259 s each on 16 vCPUs (AMD EPYC).", "a RPBE single point in VASP, on the coarse mesh, 3 runs (108 to 109 atoms): 1,348 to 1,927 s each on 16 vCPUs (AMD EPYC).", "a search for forms and paths with the learned potential PET-OMat-S 1.0, which only proposes structures (109 atoms): 367 s on 8 vCPUs (AMD EPYC).", "a search for forms and paths with the learned potential PET-MAD-S 1.6, which only proposes structures (109 atoms): 1,254 s on 8 vCPUs (AMD EPYC).", "the choice of the next runs, with any further paths from the learned potential PET-OMat-S 1.0, 3 runs: 2 to 3 s each on 4 vCPUs (AMD EPYC).", "a r²SCAN single point in VASP, to screen a proposed structure, 2 runs (109 atoms): 1,236 to 1,659 s each on 16 vCPUs (AMD EPYC).", "a r²SCAN relaxation in VASP, with the guest's force constants (109 atoms): 7,222 s on 32 vCPUs (AMD EPYC).", "a r²SCAN search for a saddle in VASP, with the guest's force constants and a descent to its ends (109 atoms): 7,421 s on 32 vCPUs (AMD EPYC).", "PBEsol single points in VASP, with and without spin, 2 runs (109 atoms): 2,793 to 3,369 s each on 16 vCPUs (AMD EPYC, Intel Xeon)."]}